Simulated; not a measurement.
{"property": "how strain changes a point defect's energies", "host": "anatase TiO2", "formula": "TiO2", "defect": "N on a site of O paired with N on a site of O", "symbol": "N_O–N_O", "method": "Plane-wave PAW DFT, in a supercell of 162 sites with one k-point away from Γ, Gaussian smearing of 0.01 eV and no symmetry, at 0 K and without vibrations, dispersion or spin–orbit coupling. Each charge starts from its own lowest site, structure and spin, which a search of many sites, rebonded shapes and random moves had found in r²SCAN and HSE06, without strain and with an older build. HSE06 relaxed the atoms to 0.005 eV/Å without strain, and to 0.01 at each strain of the series. DD-r²SCAN and r²SCAN each moved the atoms again, without strain. Each method has its own lattice and elastic constants, and its cutoff's middle is 510 eV in HSE06, 570 eV in DD-r²SCAN and 570 eV in r²SCAN. DD-r²SCAN is a dielectric-dependent global hybrid on r²SCAN, whose 16.6% of exact exchange is the inverse of r²SCAN's optical permittivity. Each relaxed cell was searched for lower electronic states. A strained one starts from the unstrained structure and magnetic order, so another form may come lower under strain. Dipoles come from the stress less the perfect supercell's, averaged over the defect's own symmetry. Charged formation energies have Kumagai and Oba's correction, with r²SCAN's static permittivity and its slope in the strain. Their dipoles take the band edge's own slope, in place of the program's estimated offset.", "known_error": "Against measurements, and as a share of their mean size, HSE06 missed the volumes of 12 dopants in Si, Ge, GaAs and diamond by 20% on average, the pressure shifts of 16 levels in Si, Ge, GaAs and InP by 19%, and the traceless dipoles of 6 defects in Si and diamond by 26%, with every clear sign right. Most of those levels' shifts are largely the band's own. No other host was checked, and so no oxide or nitride.", "definitions": "Strain and stress are positive in tension. The conventional cell's a lies along x and its b in the plane of x and y, and tensors are listed as xx, yy, zz, yz, xz and xy. The elastic dipole is minus the formation energy's slope in the strain, with the atoms' chemical potentials fixed. The relaxation volume is that energy's slope in the pressure, where 1 Å³ is 6.24 meV/GPa. It's the crystal's change of volume at a fixed number of sites. An atom's listed neighbours are only its nearest, and may leave out bonds that are over about a tenth longer. A charged defect's values depend on where its electrons go, and have the Fermi level tied to the valence band's top unless they name the conduction band. Where a strain splits either edge, dipoles and slopes take its mean, while the series takes the highest valence state and the lowest conduction one. Under biaxial strain the crystal is a film on the named plane with a free face, and under uniaxial stress a bar along the named direction with free sides, both by linear elasticity. Slopes are for the printed orientation under each equivalent plane or direction. The series takes at each sign the one that lowers the energy most, as if the defect could turn. Each charge is oriented and turned by itself, so the difference of two charges' printed slopes needn't be a level's. The values hold only for the printed form and its copies under the host's symmetry. Any form on an unlike site or along an unlike bond wasn't strained, though it can lie close in energy and have slopes of the other sign.", "notes": ["This host's static permittivity grows quickly under tension, and its inverse is extrapolated linearly, so charged states' values there are less sure.", "At the charge -2: In the search this pair lay above its separated parts at every Fermi level, so it isn't bound, and would last only while they can't move.", "By the search it can also take the charge +6 and +8, at which it wasn't strained."], "host_crystal": {"space_group": "I4_1/amd", "a_b_c_Å": {"HSE06": [3.759, 3.759, 9.586], "DD-r²SCAN": [3.758, 3.758, 9.541], "r²SCAN": [3.777, 3.777, 9.581]}, "volume_per_atom_Å3": {"HSE06": 11.29, "DD-r²SCAN": 11.23, "r²SCAN": 11.39}, "bulk_modulus_GPa": {"HSE06": 201, "DD-r²SCAN": 204, "r²SCAN": 189}, "elastic_constants_in_HSE06_GPa": {"C11": 371, "C12": 164, "C13": 159, "C33": 227, "C44": 53, "C66": 67}, "band_gap_eV": {"HSE06": 3.71, "DD-r²SCAN": 4.0, "r²SCAN": 2.52}, "gap_under_pressure_meV_per_GPa": {"HSE06": -1.3, "DD-r²SCAN": -1.5, "r²SCAN": -3.4}, "dipole_to_add_per_unit_charge_for_the_conduction_band_in_HSE06_eV": [3.4, 3.4, -2.6, 0.0, 0.0, 0.0]}, "states": [{"charge": 4, "net_spin_μB": 0, "structure_in_HSE06": {"point_group_within_0.1_Å": "2", "in_words": "One N lies between the sites, with 1 N at 1.09 Å. A second has the same distances. A site of O, which in the perfect crystal has 3 neighbours at a mean 1.94 Å, is empty, with 3 Ti at 2.19 to 2.27 Å from its middle. A second has the same distances. The host's other largest moves are Ti by 0.46 Å.", "nearest_atoms_Å": ["N 0.17 0.60 -0.08", "N -0.60 -0.17 0.06", "Ti 1.14 2.86 -0.06", "Ti -2.86 -1.14 0.04", "Ti 1.19 0.73 2.62", "Ti -0.73 -1.19 -2.64", "Ti 1.48 -1.48 -0.01"]}, "Bader_charges_and_volumes_in_HSE06": "N -0.07 e and 10.7 Å³; N -0.06 e and 10.7 Å³; the perfect host's O -1.23 e and 13.6 Å³; the perfect host's Ti +2.45 e and 6.8 Å³", "elastic_dipole_eV": {"HSE06": [25.4, 25.4, 21.9, 1.1, 1.1, -3.4], "DD-r²SCAN": [23.9, 23.9, 21.2, 1.1, 1.1, -3.5], "r²SCAN": [22.4, 22.4, 20.2, 1.1, 1.1, -3.3]}, "relaxation_volume_Å3": {"HSE06": 18.6, "DD-r²SCAN": 17.4, "r²SCAN": 17.7}, "relaxation_volume_with_the_Fermi_level_at_the_conduction_band_Å3": {"HSE06": 17.7, "DD-r²SCAN": 16.5, "r²SCAN": 15.5}, "slopes_of_the_formation_energy": {"meV_per_%_of_biaxial_strain": {"(0 0 1)": {"HSE06": -202, "DD-r²SCAN": -180, "r²SCAN": -153}}, "meV_per_%_of_strain_under_uniaxial_stress": {"[1 0 0], [0 1 0]": {"HSE06": -80, "DD-r²SCAN": -72, "r²SCAN": -62}}}}, {"charge": 2, "net_spin_μB": 0, "structure_in_HSE06": {"point_group_within_0.1_Å": "2/m", "in_words": "One N has 1 N at 1.22 Å and 1 Ti at 1.98 Å, and lies 0.62 Å from a site of O, which in the perfect crystal has 3 neighbours at a mean 1.94 Å. A second has the same distances. The host's other largest moves are Ti by 0.44 Å and Ti by 0.44 Å.", "nearest_atoms_Å": ["N 0.00 -0.42 0.45", "N 0.00 0.42 -0.43", "Ti 0.00 -1.25 -1.50", "Ti 0.01 1.25 1.52"]}, "Bader_charges_and_volumes_in_HSE06": "N -0.51 e and 12.8 Å³; N -0.51 e and 12.8 Å³", "elastic_dipole_eV": {"HSE06": [7.8, 21.9, 15.7, 2.0, 0.0, 0.0], "DD-r²SCAN": [7.6, 21.6, 16.0, 2.1, 0.0, 0.0], "r²SCAN": [7.3, 20.2, 15.3, 2.3, 0.0, 0.0]}, "relaxation_volume_Å3": {"HSE06": 12.3, "DD-r²SCAN": 12.1, "r²SCAN": 12.5}, "relaxation_volume_with_the_Fermi_level_at_the_conduction_band_Å3": {"HSE06": 11.8, "DD-r²SCAN": 11.7, "r²SCAN": 11.4}, "slopes_of_the_formation_energy": {"meV_per_%_of_biaxial_strain": {"(0 0 1)": {"HSE06": -78, "DD-r²SCAN": -68, "r²SCAN": -52}}, "meV_per_%_of_strain_under_uniaxial_stress": {"[1 0 0]": {"HSE06": 54, "DD-r²SCAN": 57, "r²SCAN": 55}, "[0 1 0]": {"HSE06": -116, "DD-r²SCAN": -111, "r²SCAN": -98}}}}, {"charge": -2, "net_spin_μB": 0, "structure_in_HSE06": {"point_group_within_0.1_Å": "2", "in_words": "One N has 3 Ti at 1.85 to 1.90 Å, and lies on a site of O, which in the perfect crystal has 3 neighbours at a mean 1.94 Å. A second has the same distances.", "nearest_atoms_Å": ["N -0.96 0.96 0.40", "N 0.96 -0.96 -0.42", "Ti 2.77 -0.93 -0.03", "Ti -0.93 2.77 0.01", "Ti -0.93 0.95 2.28", "Ti 0.95 -0.93 -2.30", "Ti -0.90 -0.90 -0.01"]}, "Bader_charges_and_volumes_in_HSE06": "N -1.41 e and 14.7 Å³; N -1.41 e and 14.7 Å³", "elastic_dipole_eV": {"HSE06": [10.2, 10.2, 1.7, -0.1, 0.1, 0.1], "DD-r²SCAN": [10.2, 10.2, 1.7, -0.1, 0.1, 0.1], "r²SCAN": [9.5, 9.5, 1.0, -0.1, 0.1, 0.1]}, "relaxation_volume_Å3": {"HSE06": 4.0, "DD-r²SCAN": 3.8, "r²SCAN": 3.3}, "relaxation_volume_with_the_Fermi_level_at_the_conduction_band_Å3": {"HSE06": 4.4, "DD-r²SCAN": 4.3, "r²SCAN": 4.4}, "slopes_of_the_formation_energy": {"meV_per_%_of_biaxial_strain": {"(0 0 1)": {"HSE06": -179, "DD-r²SCAN": -179, "r²SCAN": -175}}, "meV_per_%_of_strain_under_uniaxial_stress": {"[1 0 0], [0 1 0]": {"HSE06": -71, "DD-r²SCAN": -72, "r²SCAN": -71}}}}], "levels": [{"transition": "(+4/+2)", "notes": ["These charges' lowest forms are different centres, on unlike sites, along unlike axes or with their parts exchanged. So this level and its shifts hold only if the defect can move from one to the other."], "above_the_valence_band_eV": {"HSE06": 2.5, "DD-r²SCAN": 2.6, "r²SCAN": 1.8}, "growth_of_its_distance_from_the_valence_band_meV_per_GPa": {"HSE06": -20, "DD-r²SCAN": -17, "r²SCAN": -16}, "growth_of_its_distance_from_the_conduction_band_meV_per_GPa": {"HSE06": 18, "DD-r²SCAN": 15, "r²SCAN": 13}}, {"transition": "(+2/-2)", "notes": ["These charges' lowest forms are different centres, on unlike sites, along unlike axes or with their parts exchanged. So this level and its shifts hold only if the defect can move from one to the other."], "above_the_valence_band_eV": {"HSE06": 2.99, "DD-r²SCAN": 3.06, "r²SCAN": 2.16}, "growth_of_its_distance_from_the_valence_band_meV_per_GPa": {"HSE06": -13, "DD-r²SCAN": -13, "r²SCAN": -14}, "growth_of_its_distance_from_the_conduction_band_meV_per_GPa": {"HSE06": 12, "DD-r²SCAN": 11, "r²SCAN": 11}}], "agreement_of_the_methods": "Each of the defect's volumes and slopes has 3 methods. Of the 17 that aren't close to zero, they agree on every sign, and their range is a median 10% of the largest size. They agree on the order of the charges' volumes.", "series_in_HSE06": {"hydrostatic_pressure": {"volume_change_%": [-1.5, 0.0, 1.5], "pressure_GPa": [3.09, 0.0, -2.93], "band_gap_eV": [3.703, 3.708, 3.711], "charge_+4": {"change_in_formation_energy_meV": [338, 0, -373], "the_same_at_the_conduction_band_meV": [318, 0, -360], "mean_distance_from_N_to_its_1_nearest_N_Å": [1.094, 1.094, 1.094]}, "charge_+2": {"change_in_formation_energy_meV": [224, 0, -230], "the_same_at_the_conduction_band_meV": [215, 0, -224], "mean_distance_from_N_to_its_1_nearest_N_Å": [1.222, 1.221, 1.22]}, "charge_-2": {"change_in_formation_energy_meV": [74, 0, -78], "mean_distance_from_N_to_its_3_nearest_Ti_Å": [1.872, 1.878, 1.885]}, "(+4/+2)_between_different_centres_above_the_valence_band_eV": [2.439, 2.496, 2.568], "(+2/-2)_between_different_centres_above_the_valence_band_eV": [2.949, 2.987, 3.025]}, "biaxial_strain_on_(0 0 1)": {"strain_%": [-2.0, -1.0, 0.0, 1.0, 2.0], "stress_GPa": [-6.25, -3.12, 0.0, 3.17, 6.36], "volume_change_per_unit_strain": 0.6, "band_gap_eV": [3.934, 3.819, 3.708, 3.61, 3.522], "rise_of_the_valence_top_beyond_its_mean_slope_meV": [-16, -7, 0, -5, -17], "charge_+4": {"change_in_formation_energy_meV": [232, 145, 0, -242, -577], "the_same_at_the_conduction_band_meV": [1137, 590, 0, -633, -1320], "mean_distance_from_N_to_its_1_nearest_N_Å": [1.096, 1.095, 1.094, 1.093, 1.092]}, "charge_+2": {"change_in_formation_energy_meV": [77, 52, 0, -90, -213], "the_same_at_the_conduction_band_meV": [529, 274, 0, -286, -584], "mean_distance_from_N_to_its_1_nearest_N_Å": [1.221, 1.221, 1.221, 1.221, 1.221]}, "charge_-2": {"change_in_formation_energy_meV": [375, 188, 0, -172, -338], "mean_distance_from_N_to_its_3_nearest_Ti_Å": [1.871, 1.875, 1.878, 1.882, 1.885]}, "(+4/+2)_between_different_centres_above_the_valence_band_eV": [2.419, 2.45, 2.496, 2.572, 2.678], "(+2/-2)_between_different_centres_above_the_valence_band_eV": [3.061, 3.021, 2.987, 2.966, 2.955]}, "uniaxial_stress_along_[1 0 0]_unless_another_is_named": {"strain_%": [-1.0, 0.0, 1.0], "stress_GPa": [-2.52, 0.0, 2.47], "volume_change_per_unit_strain": 0.24, "band_gap_eV": [3.755, 3.708, 3.671], "rise_of_the_valence_top_beyond_its_mean_slope_meV": [-5, 0, -3], "charge_+4": {"change_in_formation_energy_meV": [46, 0, -103], "the_same_at_the_conduction_band_meV": [235, 0, -250], "mean_distance_from_N_to_its_1_nearest_N_Å": [1.094, 1.094, 1.093]}, "charge_+2": {"direction": ["[1 0 0]", null, "[0 1 0]"], "change_in_formation_energy_meV": [-60, 0, -125], "the_same_at_the_conduction_band_meV": [35, 0, -198], "mean_distance_from_N_to_its_1_nearest_N_Å": [1.221, 1.221, 1.22]}, "charge_-2": {"change_in_formation_energy_meV": [81, 0, -64], "mean_distance_from_N_to_its_3_nearest_Ti_Å": [1.877, 1.878, 1.879]}, "(+4/+2)_between_different_centres_above_the_valence_band_eV": [2.443, 2.496, 2.485], "(+2/-2)_between_different_centres_above_the_valence_band_eV": [3.022, 2.987, 3.002]}}, "run_times": ["HSE06 relaxation and search for lower states of the perfect supercell, in the DFT code (162 atoms): 39 s on one H200.", "HSE06 relaxation and search for lower states, in the DFT code, 3 runs (162 atoms): 45 to 50 s each on one H100.", "HSE06 relaxations and searches for lower states under strain of the perfect supercell, in the DFT code, 3 runs (162 atoms): 61 to 113 s each on one H200.", "HSE06 relaxations and searches for lower states under strain, in the DFT code, 3 runs (162 atoms): 257 to 271 s each on one H100.", "HSE06 relaxations and searches for lower states under strain of the perfect supercell, in the DFT code (162 atoms): 71 s on one H100.", "DD-r²SCAN relaxation and search for lower states of the perfect supercell, in the DFT code (162 atoms): 51 s on one H200.", "DD-r²SCAN relaxation and search for lower states, in the DFT code, 3 runs (162 atoms): 48 to 53 s each on one H100.", "r²SCAN relaxation and search for lower states of the perfect supercell, in the DFT code (162 atoms): 199 s on 8 vCPUs (AMD EPYC).", "r²SCAN relaxation and search for lower states, in the DFT code, 3 runs (162 atoms): 790 to 1,640 s each on 8 vCPUs (Intel Xeon)."]}